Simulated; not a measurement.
{"formula": "RaSr2Sb2", "space_group": "P-3m1", "property": "orbital make-up of the electronic states", "method": {"name": "r²SCAN+rVV10, with Löwdin's projections of the states", "program": "our DFT code", "known_error": "In our tests on 61 crystals, our DFT code and VASP agreed within 0.05 eV on a centre and 1 point on a share nine times in ten, but another choice of orbitals often changes a share by 10 to 60% of itself, and typically moves a centre by 0.1 eV, or by 0.3 for an early metal's d and 0.7 for a metal's p."}, "notes": ["Our DFT code projects the states on free atoms' orbitals, made orthogonal by Löwdin's method, and our own script averages over energy, so counts and shares are approximate.", "A shell's centre is the mean energy of the middle 80% of its filled states, over all its element's atoms, and its marks are the means around their 10% and 90% points. Its count includes its share of the bonds, so a formally empty shell has one too.", "Energies are from the valence-band top, and states are counted down to −17 eV. A shell may have gaps between its marks, so its centre is a mean and needn't be a level. Weight in a distant band can pull a mark far out, and the centre too.", "The shares of the highest filled and the lowest empty state are means over any states that are degenerate with them. Those within 0.3 eV can differ, since a flatter band nearby can outweigh that state.", "The rest of the states lies in shells that aren't named, such as most elements' outer s, or in no orbital, as between the atoms. Most metals' empty p shells aren't projected on, so their neighbours' counts and shares take in part of that weight.", "The empty d shells of Ra and Sr are projected on for the shares, and not for the counts.", "The d shells of Ra and Sr are wide enough to take in part of the neighbours' states, so their weight in the filled states can be too high.", "These states are calculated without spin–orbit coupling, which would split Sb 5p.", "The remaining notes are on the crystal's structure and ground state.", "Nearly all the compounds of Ra from which the hull is built are copies of like elements' compounds, so a missing competing phase is likelier than usual.", "The gap in r²SCAN+rVV10 is typically 20 to 30% too narrow, by our tests."], "structure": {"cell": {"a": 5.447, "c": 8.529}, "sites": [["Ra", "1a", 0, 0, 0], ["Sr", "2d", "1/3", "2/3", 0.3556], ["Sb", "2d", "1/3", "2/3", 0.7557]], "relaxed_in": "r²SCAN+rVV10", "starting_structure": "a guess, made by putting other elements into another crystal's structure, with its cell estimated from like compounds, by learned potentials and a fit to DFT's volumes"}, "values": {"filled_shells": {"Sb 5s": {"electrons_per_atom": 1.8, "centre_eV": -7.5, "lower_mark_eV": -7.7, "upper_mark_eV": -7.4}, "Sb 5p": {"electrons_per_atom": 5.0, "centre_eV": -0.63, "lower_mark_eV": -1.5, "upper_mark_eV": -0.2}}, "shares_within_0.3_eV_of_the_valence_band_top_percent": {"Sb 5p": 76, "Sr 4d": 16, "Ra 6d": 4, "the rest": 4}, "shares_within_0.3_eV_of_the_conduction_band_bottom_percent": {"Sr 4d": 50, "Ra 6d": 40, "Sb 5p": 3, "Sb 5s": 1, "the rest": 7}, "shares_of_the_highest_filled_state_percent": {"Sb 5p": 74, "Sr 4d": 20, "Sb 5s": 3, "the rest": 3}, "shares_of_the_lowest_empty_state_percent": {"Ra 6d": 55, "Sr 4d": 37, "Sb 5s": 1, "the rest": 6}}, "ground_state": {"method": "r²SCAN+rVV10", "program": "our DFT code", "energy_above_hull_meV_per_atom": 0, "magnetic_order": "none"}, "run_times": {"this_property": ["Our DFT code, r²SCAN+rVV10 single point with density of states, 2 runs (5 atoms, 108 k-points, 1,008-point k-mesh for the density of states): 12 to 21 s each on 16 vCPUs (Intel Xeon).", "Of these, the runs added for the analysis of the shells (methods run: r²SCAN+rVV10) used 3.2 vCPU-minutes.", "Of these, the runs added for the analysis of the band edges (methods run: r²SCAN+rVV10) used 5.6 vCPU-minutes.", "A calculation may also rest on runs that weren't added for it."]}}